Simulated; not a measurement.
{"film": "amorphous In–Ga–Zn oxide (In:Ga:Zn = 2:3:1)", "defect": "one Cl in place of an O", "series": "Cl atoms in place of O in amorphous In–Ga–Zn oxide (In:Ga:Zn = 2:3:1), from site to site", "method": "Plane-wave PAW DFT in our DFT code, at the one k-point (¼, ¼, ¼) and at the film's own fixed lattice. r²SCAN found the structures, with the middle of a smooth cutoff at 330 eV in the searches and then at 540 eV. HSE06, DD-PBE0 and HISS are single points at those structures, at 510 eV. DD-PBE0 has 1/ε∞ = 0.282 of exact exchange, by the film's calculated ε∞, and HISS is a double range-separated hybrid. An even number of electrons was relaxed without spin, and then tested for a lower magnetic state in r²SCAN, but not in the hybrids. \"HSE06, relaxed\" is no single point, but has each structure converged again in HSE06. At each charge DFT relaxed starting structures about the site. Where a first round of those gave a form of the wanted sort, with an even number of electrons, a learned potential proposed more. The lowest form of that sort was taken, which needn't be the lowest in the cell. Where hops were searched, it then settled, step by step, into any lower minimum that it reaches with its charge kept, either over less than 0.2 eV or, if that minimum is no hop away, by a way no higher than its lowest hop. The film wasn't annealed about it. At +1 it's the ion Cl⁻ at the chosen O's site, or within 2.5 Å of it. At −1, r²SCAN searched for a form that traps two further electrons on metals, of which one lies within 4.2 Å of that site or of the ion. Where there is none, or the level (+1/−1) lies over the conduction edge, it's a shallow donor as far as this search shows, and any such trap is at most metastable. Its starts had the ion at or beside its site, so that form and level are for an ion that has had no time to diffuse away. Parting into a neutral vacancy and a distant ion is often lower, and is estimated apart, where both were calculated. That adds the vacancy's formation energy to that of the added ion that is its cell's lowest in r²SCAN, with no interaction or barrier. Charge 0 wasn't searched, since all three traps of one electron that we tested gave it to the band in a larger cell. A hop moves the defect by over 1.5 Å, or changes which anions are bonded to each other. It keeps its charge all the way, and in r²SCAN has a barrier back of at least 0.15 eV. Ways on which the charge leaves for a band weren't aimed at, and don't count. A move of under 2.5 Å counts only if the ion both loses a metal and gains one. Changing places with an O was hardly searched. A hop may only cross the void that it's in, and leaving that can take several times as much, so the lowest doesn't show how mobile it is. Its hops were aimed at places between the film's atoms. Most leave its own site vacant, though an O may move in. Those by way of a second vacancy, which may be far lower, weren't searched. A hop's barrier is r²SCAN's highest saddle over the start, with no zero-point energy or correction for images. Where it has several, those within 0.1 eV of that one were tested too, and some lower ones, as where its prefactor is large. Its rate adds the waiting time over any of them that lengthens the wait by a quarter or more in some method. An untested one may still be the slowest. A rate is along that one way, and counts no time in any minimum but the start. A hop's end may fall further. A single hop may be undone, so these aren't the activation energies of diffusion. Climbing-image nudged elastic bands (NEBs) ran towards the likeliest neighbouring minima. A saddle was sought at each hump, and any that converged was relaxed down both sides, until saddles, or NEBs with no hump, joined the two ends, or a few rounds had run. The lowest hops found are given, with each sort of end in turn. Rates are from harmonic transition-state theory with quantum modes and no thermal expansion, times Skodje and Truhlar's tunnelling factor for a parabolic barrier. A prefactor is one saddle's rate divided by exp(−barrier/kT), so it includes the zero-point energy, which the barrier leaves out. Every method's rate has r²SCAN's prefactor, in which any other mode within 15 cm⁻¹ of zero counts as 15. The modes are the whole cell's, at the lower cutoff. Structures and charges are r²SCAN's. A way that was still unjoined after a few rounds of NEBs was dropped, unless those put it under every joined hop, in which case more were run. In, Ga and Zn count as bonded to O, F or N within 2.65, 2.35 and 2.5 Å, and to Cl within 0.35 more. Two anions are bonded within 2.1 Å, or 2.3 with Cl. A metal's count of O leaves out an added O₂. Its bond to O is broken or made if it passes that length by 0.15 Å on both sides.", "film's_making": "The film is modelled by 8 cubic, periodic and stoichiometric cells of 174 atoms, with no surface and no hydrogen of their own. A learned potential cooled each from a melt, at 10 K/ps from 1,900 to 700 K, at no pressure. r²SCAN relaxed the cells to zero pressure, though a cube keeps a shear stress of about 1 GPa, and aged them: it put a vacancy (neutral, and +2) or a proton at each O, or a hydride beside each metal atom, relaxed, undid that and relaxed again, and kept any form that was over 0.04 eV lower with no O–O or metal–metal bond. A wider search can still find lower ones. A sputtered or ALD film isn't made so, and its structure may differ.", "known_errors": "At 14 sites of seven such defects in two compositions, r²SCAN's search was repeated with about twice the starts and paths. Two, of F and Cl in an O's place, found lower starts and hadn't ended. Of the others' 14 lowest barriers, eight stayed within 0.05 eV, and six fell, by 3 to 23%, so a lower hop is often missed. Converged again in cells four times as large, in r²SCAN at the lower cutoff, 13 barriers moved by 0.06 eV (root mean square; 4% of their mean), and one of them by about 20%. Another, which moves 26 atoms, didn't converge there. At the same structures, 94 r²SCAN barriers, none of them O₂'s, differed in VASP by 0.05 eV (root mean square; 4% of their mean), and the oxide ion's by 9%. Against the RPA at the same structures, 131 barriers of F, Cl, N₂ and the oxide ion differed by 8% in r²SCAN, 4% in HSE06, 5% in DD-PBE0 and 14% in HISS (root mean squares, over their mean of 1.3 eV). These defects' prefactors weren't tested, and nor was the harmonic approximation.", "lab_check": "We know of no measured barrier or rate that is surely this defect's, so these values are unchecked.", "cell": {"atoms": "In24 Ga36 Zn12 O102", "side_Å": 12.92, "film's_density_g/cm³": 5.81}, "site": "cell 8, site 137 (In2Ga2), an O that was chosen at random, apart from its cell's others", "charges": [{"charge": "+1", "start": {"it_is": "a chloride ion", "its_anions": [{"atom": "Cl", "its_metals_(and_how_many_O_each_has)": "Ga at 2.44 Å (4 O), In at 2.68 Å (5 O), In at 2.81 Å (5 O), In at 2.84 Å (5 O)", "Bader_charge_e": -0.69}]}, "search": "18 relaxations at neighbouring places, 20 NEBs and 22 saddles, some of which may be the same", "hops": [{"hop": "Cl moves to another place", "its_move_Å": 2.86, "its_metals": {"kept": "In", "lost": "In2Ga", "gained": "Ga"}, "from_its_site_at_the_start_and_the_end_Å": [0.6, 2.9], "an_O_ends_within_1_Å_of_where_it_was": false, "saddles_on_the_way": 3, "film's_change": {"furthest_move": "Cl by 2.86 Å", "move_over_0.5_Å": "1 Cl, 8 O, 2 In, 2 Zn and 1 Ga", "bonds_broken": "5 In–O, 1 Ga–O and 2 Zn–O", "bonds_made": "4 In–O, 1 Ga–O and 2 Zn–O"}, "saddle": {"its_unstable_mode_moves_most": "O", "its_anions": [{"atom": "Cl", "its_metals_(and_how_many_O_each_has)": "Ga at 2.46 Å (4 O), In at 2.49 Å (4 O), In at 2.82 Å (5 O)", "Bader_charge_e": -0.64}], "moving_O's_metals": "Ga at 1.80 Å (4 O), Ga at 1.80 Å (4 O)", "atoms_within_3.5_Å_of_the_moving_O_xyz": "O 0.00 0.00 0.00; Ga 0.65 1.58 -0.56; Ga -1.21 -1.09 0.77; O 0.73 1.00 -2.32; O 2.51 1.08 -0.38; In 2.05 -0.73 -1.80; Cl 0.58 -0.20 2.76; O 2.31 -1.63 0.08; O -2.67 0.05 0.95; O -1.37 -2.56 -0.33; In 2.65 -0.08 1.37; In -1.15 0.44 -3.05; O -2.06 2.65 0.43; O 0.40 3.38 -0.36; O -1.44 -2.22 2.27", "imaginary_wavenumber_cm⁻¹": 72}, "end": {"it_is": "a chloride ion", "its_anions": [{"atom": "Cl", "its_metals_(and_how_many_O_each_has)": "Ga at 2.24 Å (4 O), In at 2.43 Å (5 O)", "Bader_charge_e": -0.63}]}, "end_over_the_start_eV": {"r²SCAN": 0.97, "HSE06": 1.05, "DD-PBE0": 1.07, "HISS": 1.17, "HSE06, relaxed": 1.05}, "barrier_eV": {"r²SCAN": 1.59, "HSE06": 1.61, "DD-PBE0": 1.61, "HISS": 1.65, "HSE06, relaxed": 1.63}, "barrier's_range_across_methods": {"eV": 0.06, "percent_of_their_mean": 4}, "zero-point_change_eV": 0.03, "other_saddles_that_slow_it": [{"over_r²SCAN's_highest_eV": {"r²SCAN": -0.08, "HSE06": 0.0, "DD-PBE0": 0.01, "HISS": 0.08}, "imaginary_wavenumber_cm⁻¹": 89, "zero-point_change_eV": -0.01, "prefactor_THz": {"100 °C": 7.6, "250 °C": 7.8, "400 °C": 7.9}}], "rates": {"100 °C": {"prefactor_THz": 0.51, "log10_of_the_rate_per_second": {"r²SCAN": -9.8, "HSE06": -10.1, "DD-PBE0": -10.1, "HISS": -10.9, "HSE06, relaxed": -10.3}, "range_in_decades": 1.1}, "250 °C": {"prefactor_THz": 0.62, "log10_of_the_rate_per_second": {"r²SCAN": -3.6, "HSE06": -3.8, "DD-PBE0": -3.7, "HISS": -4.3, "HSE06, relaxed": -3.9}, "range_in_decades": 0.7}, "400 °C": {"prefactor_THz": 0.68, "log10_of_the_rate_per_second": {"r²SCAN": -0.1, "HSE06": -0.3, "DD-PBE0": -0.3, "HISS": -0.7, "HSE06, relaxed": -0.4}, "range_in_decades": 0.6}}, "notes": ["Its rates count the other saddle given too, while the barrier and the prefactor beside them are those of r²SCAN's highest alone. A height over it is from single points at both saddles, as the search left them, with spin tested only at a narrow gap. Relaxed HSE06 takes HSE06's.", "Much of the cell rearranges on the way, so its barrier and prefactor may depend strongly on the cell's size."]}], "barriers_of_the_other_hops_that_were_found,_in_r²SCAN_at_the_lower_cutoff_eV": [1.78, 1.82, 2.2, 2.24, 2.79], "notes": ["r²SCAN's search also met a minimum 0.55 eV under the start, with the defect 4.8 Å away and 6 of the atoms moved by over 0.5 Å."]}], "note_on_the_runs": "A run of rough relaxations has up to four, with the time of all and the steps of the longest.", "run_times": ["rough r²SCAN relaxations of a search, in our DFT code, 5 runs (174 atoms): 431 to 1,027 s each on 4 vCPUs (AMD EPYC, AMD EPYC 9755).", "rough r²SCAN bands, with their saddles and descents, in our DFT code, 20 runs (174 atoms): 213 to 5,893 s each on 4 vCPUs (AMD EPYC, AMD EPYC 9755, Intel Xeon).", "r²SCAN saddle search and single point, in our DFT code (174 atoms): 389 s on 8 vCPUs (Intel Xeon 6975P-C).", "single points in HSE06, DD-PBE0, HISS, with the search for lower states, in our DFT code, 2 runs (174 atoms): 60 to 64 s each on one H100.", "HSE06 saddle search and single point, in our DFT code (174 atoms): 40 s on one H100.", "r²SCAN relaxation and single point, in our DFT code (174 atoms): 342 s on 8 vCPUs (AMD EPYC 9755).", "HSE06 relaxation and single point, in our DFT code (174 atoms): 24 s on one H100.", "the whole cell's rough r²SCAN force constants, by finite differences, in our DFT code, 3 runs (174 atoms): 199 to 259 s each on one H100.", "single points in r²SCAN, HSE06, DD-PBE0, HISS, with the search for lower states, in our DFT code, 2 runs (174 atoms): 42 s each on one H100."]}